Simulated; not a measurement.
{"film": "amorphous In–Ga–Zn oxide (In:Ga:Zn = 3:2:1)", "defect": "an oxygen vacancy", "series": "Oxygen vacancies in amorphous In–Ga–Zn oxide (In:Ga:Zn = 3:2:1), from site to site", "method": "Plane-wave PAW DFT in our DFT code, at the one k-point (¼, ¼, ¼) and at the film's own fixed lattice. r²SCAN found the structures, with the middle of a smooth cutoff at 330 eV in the searches and then at 540 eV. HSE06, DD-PBE0 and HISS are single points at those structures, at 510 eV. DD-PBE0 has 1/ε∞ = 0.267 of exact exchange, by the film's calculated ε∞, and HISS is a double range-separated hybrid. An even number of electrons was relaxed without spin, and then tested for a lower magnetic state in r²SCAN, but in the hybrids only at saddles with a narrow gap. \"HSE06, relaxed\" is no single point, but has each structure converged again in HSE06. At each charge DFT relaxed starting structures about the site, and for a full shell that stayed there a learned potential proposed more. The lowest form at the site was taken, which needn't be the lowest in the cell. Where hops were searched, it then settled, step by step, into any lower minimum that it reaches with its electrons kept, either over less than 0.2 eV or, if that minimum is no hop away, by a way no higher than its lowest hop. Values are for the settled form unless they say otherwise. A vacancy lies at that O site of the perfect film which is left over when all O are matched to those by the least movement, so it can move while trapped electrons stay on some of the same metals. An ionised one often settles at another site, and its main level then includes that move. Annealing, which wasn't done, would let an ionised one find lower sites and the glass close up further about it, and so raise its levels. A hop moves an O or H by over 1.5 Å to another site, or changes what an H is bonded to. It keeps any trapped electrons at every minimum and saddle on its way, and in r²SCAN has a barrier back of at least 0.15 eV. Its barrier is r²SCAN's highest saddle over the start, with no zero-point energy or correction for images. Where it has several, those within 0.1 eV of that one were tested too, and some lower ones, as where its prefactor is large. Its rate adds the waiting time over any of them that lengthens the wait by a quarter or more in some method. An untested one may still be the slowest. A rate is along that one way, and counts no time in any minimum but the start. A hop's end may fall further. A single hop may be undone, so these aren't the activation energies of diffusion. Climbing-image nudged elastic bands (NEBs) ran towards the likeliest neighbouring minima. A saddle was sought at each hump, and any that converged was relaxed down both sides, until saddles, or NEBs with no hump, joined the two ends, or a few rounds had run. The lowest hops found are given, with each sort of end in turn. Rates are from harmonic transition-state theory with quantum modes and no thermal expansion, times Skodje and Truhlar's tunnelling factor for a parabolic barrier. A prefactor is one saddle's rate divided by exp(−barrier/kT), so it includes the zero-point energy, which the barrier leaves out. Every method's rate has r²SCAN's prefactor, in which any other mode within 15 cm⁻¹ of zero counts as 15. The modes are the whole cell's, at the lower cutoff. Structures and charges are r²SCAN's. In, Ga and Zn count as bonded to O within 2.65, 2.35 and 2.5 Å, and to H within 2.45, 2.2 and 2.25. A bond to O is broken or made if it passes that by 0.15 Å on both sides. Coordinates are in Å from the O, the vacant site, the H or the middle of two H.", "film's_making": "The film is modelled by 8 cubic, periodic and stoichiometric cells of 174 atoms, with no surface and no hydrogen of their own. A learned potential cooled each from a melt, at 10 K/ps from 1,900 to 700 K, at no pressure. r²SCAN relaxed the cells to zero pressure, though a cube keeps a shear stress of about 1 GPa, and aged them: it put a vacancy (neutral, and +2) or a proton at each O, or a hydride beside each metal atom, relaxed, undid that and relaxed again, and kept any form that was over 0.04 eV lower with no O–O or metal–metal bond. A wider search can still find lower ones. A sputtered or ALD film isn't made so, and its structure may differ.", "known_errors": "At 34 sites r²SCAN's search was repeated with twice the effort and another seed. Of their 50 lowest barriers, 37 stayed within 0.05 eV. The rest moved by a median of 24%, and three several-fold, mostly as the defect began in another form. At the full cutoff and with opposite finite differences, 12 hops' r²SCAN prefactors moved by 0.08 of a decade (root mean square; 20%), but the harmonic approximation itself wasn't tested. Converged again in cells eight times as large, in r²SCAN at the lower cutoff, 61 barriers moved by 0.10 eV (root mean square; 12% of their mean), and most where the defect rearranges the film widely. Nine more had saddles whose filled level lay over r²SCAN's conduction edge or within 0.3 eV of it, and at least four of those ionised. Even with their electrons kept at the defect, the nine fell by 25% on average (17% in HSE06 at those structures), and two by over 75%. At the same structures, 31 r²SCAN barriers differed in VASP by 0.05 eV (root mean square; 6%). Against the RPA at the same structures, 36 barriers of defects with H were on average 12% lower in r²SCAN, and 7 to 8% in HSE06 and DD-PBE0, while HISS's scattered by 12%. For 24 of bare vacancies, the root mean square difference was 5% in HSE06 and DD-PBE0, 10% in r²SCAN and 14% in HISS. ", "lab_check": "We found no measured barrier or rate that is known to be this defect's, so these values are unchecked. Models of films' anneals and transistors' drift that were built on like calculations have missed their tests against measurements.", "cell": {"atoms": "In36 Ga24 Zn12 O102", "side_Å": 13.09, "film's_density_g/cm³": 6.15}, "site": "cell 6, site 85 (In3), an O that was chosen at random, apart from its cell's others", "charges": [{"charge": "+2", "start": {"vacant_O_site_in_the_perfect_film,_which_isn't_the_chosen_one": {"its_metals_(and_how_many_O_each_has)": "Ga at 1.82 Å (4 O), In at 2.07 Å (5 O), In at 2.27 Å (5 O)", "Bader_charge_e": -1.3, "electron's_potential_energy_over_the_mean_at_O_eV": 0.38}}, "search": "19 relaxations at neighbouring places, 54 NEBs and 53 saddles", "hops": [{"hop": "the vacancy moves", "saddles_on_the_way": 2, "at_the_highest": "a rearrangement on the way", "film's_change": {"furthest_move": "O by 1.58 Å", "move_over_0.5_Å": "2 O, 1 In, 2 Zn and 1 Ga", "bonds_broken": "2 In–O, 1 Ga–O and 1 Zn–O", "bonds_made": "4 In–O, 1 Ga–O and 3 Zn–O"}, "saddle": {"its_unstable_mode_moves_most": "Ga", "moving_O's_metals": "In at 2.10 Å (6 O), Zn at 2.11 Å (4 O), In at 2.18 Å (6 O), Ga at 2.32 Å (4 O)", "atoms_within_3.5_Å_of_the_moving_O_xyz": "O 0.00 0.00 0.00; In -0.36 2.01 -0.48; Zn -0.49 -1.47 -1.43; In 1.96 -0.95 0.07; Ga -0.01 0.48 2.27; O 1.67 -0.16 2.01; O -2.37 -1.21 -0.91; O 0.60 -2.80 -0.35; O -0.60 2.19 1.96; O -2.50 1.98 -0.26; O 1.33 3.01 0.35; O 3.12 0.83 -0.81; O -0.33 1.86 -2.79", "imaginary_wavenumber_cm⁻¹": 93}, "end": {"metals_about_the_emptied_site": "In2Zn2"}, "end_over_the_start_eV": {"r²SCAN": 0.21, "HSE06": 0.41, "DD-PBE0": 0.44, "HISS": 0.65, "HSE06, relaxed": 0.44}, "barrier_eV": {"r²SCAN": 0.45, "HSE06": 0.53, "DD-PBE0": 0.55, "HISS": 0.68}, "barrier's_range_across_methods": {"eV": 0.23, "percent_of_their_mean": 41}, "repeats": [{"method": "Exact exchange with RPA correlation in our DFT code, on r²SCAN's orbitals, with a screening cutoff of 200 eV and at the same k-point and structures. The program warns of so coarse a mesh, but in one InGaZnO₄ cell a 2×2×2 one moved a level and two barriers by under 0.01 eV (about 1% of a barrier).", "barrier_eV": 0.5}], "zero-point_change_eV": -0.05, "other_saddles_that_slow_it": [{"over_r²SCAN's_highest_eV": {"r²SCAN": 0.0, "HSE06": 0.07, "DD-PBE0": 0.08, "HISS": 0.14}, "imaginary_wavenumber_cm⁻¹": 33, "zero-point_change_eV": -0.07, "prefactor_THz": {"100 °C": 9.0, "250 °C": 6.7, "400 °C": 5.9}}], "rates": {"100 °C": {"prefactor_THz": 7.3, "log10_of_the_rate_per_second": {"r²SCAN": 6.6, "HSE06": 4.8, "DD-PBE0": 4.5, "HISS": 1.9}, "range_in_decades": 4.7}, "250 °C": {"prefactor_THz": 6.0, "log10_of_the_rate_per_second": {"r²SCAN": 8.2, "HSE06": 7.0, "DD-PBE0": 6.7, "HISS": 4.9}, "range_in_decades": 3.3}, "400 °C": {"prefactor_THz": 5.5, "log10_of_the_rate_per_second": {"r²SCAN": 9.1, "HSE06": 8.2, "DD-PBE0": 8.0, "HISS": 6.6}, "range_in_decades": 2.5}}, "notes": ["At the saddle, a run in relaxed HSE06 failed.", "Its rates count the other saddle given too, while the barrier and the prefactor beside them are those of r²SCAN's highest alone. A height over it is from single points at both saddles, as the search left them, with spin tested only at a narrow gap."]}, {"hop": "the vacancy moves", "saddles_on_the_way": 1, "at_the_highest": "a rearrangement on the way", "film's_change": {"furthest_move": "O by 1.81 Å", "move_over_0.5_Å": "5 O, 1 In and 1 Ga", "bonds_broken": "2 In–O, 2 Ga–O and 2 Zn–O", "bonds_made": "2 In–O and 2 Ga–O"}, "saddle": {"its_unstable_mode_moves_most": "O", "moving_O's_metals": "Ga at 1.85 Å (4 O), In at 2.04 Å (6 O)", "atoms_within_3.5_Å_of_the_moving_O_xyz": "O 0.00 0.00 0.00; Ga -1.05 -0.69 1.37; In -0.10 -1.54 -1.33; O -1.04 -2.49 0.74; In -2.43 1.28 -0.67; O -1.84 -0.03 -2.19; O 2.15 -0.23 1.87; Ga 2.74 0.75 0.49; O -2.70 0.11 1.17; O -0.51 0.07 3.00; O -1.34 2.75 0.26; O 2.18 2.30 -0.29; Zn 0.50 3.17 -0.05; O 0.47 2.10 -2.69", "imaginary_wavenumber_cm⁻¹": 64}, "end": {"metals_about_the_emptied_site": "In3Ga"}, "end_over_the_start_eV": {"r²SCAN": 0.0, "HSE06": 0.08, "DD-PBE0": 0.1, "HISS": 0.12, "HSE06, relaxed": 0.12}, "barrier_eV": {"r²SCAN": 0.59, "HSE06": 0.62, "DD-PBE0": 0.63, "HISS": 0.65, "HSE06, relaxed": 0.66}, "barrier's_range_across_methods": {"eV": 0.07, "percent_of_their_mean": 12}, "zero-point_change_eV": 0.0, "rates": {"100 °C": {"prefactor_THz": 0.82, "log10_of_the_rate_per_second": {"r²SCAN": 4.0, "HSE06": 3.5, "DD-PBE0": 3.4, "HISS": 3.2, "HSE06, relaxed": 3.0}, "range_in_decades": 1.0}, "250 °C": {"prefactor_THz": 0.88, "log10_of_the_rate_per_second": {"r²SCAN": 6.3, "HSE06": 5.9, "DD-PBE0": 5.9, "HISS": 5.7, "HSE06, relaxed": 5.6}, "range_in_decades": 0.7}, "400 °C": {"prefactor_THz": 0.9, "log10_of_the_rate_per_second": {"r²SCAN": 7.6, "HSE06": 7.3, "DD-PBE0": 7.2, "HISS": 7.1, "HSE06, relaxed": 7.0}, "range_in_decades": 0.5}}}, {"hop": "the vacancy moves", "saddles_on_the_way": 1, "film's_change": {"furthest_move": "O by 1.64 Å", "move_over_0.5_Å": "2 O", "bonds_broken": "3 In–O and 1 Ga–O", "bonds_made": "2 In–O, 1 Ga–O and 1 Zn–O"}, "saddle": {"its_unstable_mode_moves_most": "O", "moving_O's_metals": "Ga at 1.95 Å (4 O), Ga at 2.18 Å (4 O), In at 2.20 Å (5 O), In at 2.42 Å (5 O)", "atoms_within_3.5_Å_of_the_moving_O_xyz": "O 0.00 0.00 0.00; Ga -0.61 -0.40 -1.81; Ga -1.97 -0.46 0.82; In 0.20 1.70 1.37; In 2.10 -1.05 -0.57; O 1.08 -0.92 -2.34; O -1.84 1.26 1.62; O -1.98 -1.49 -1.42; O -1.20 -1.44 2.18; O -1.07 1.30 -2.40; O 1.82 -1.96 1.30; O 0.00 3.16 -0.13; In 0.73 2.49 -2.03; In -0.04 -3.00 1.44; O 0.75 0.66 3.19", "imaginary_wavenumber_cm⁻¹": 131}, "end": {"metals_about_the_emptied_site": "In3"}, "end_over_the_start_eV": {"r²SCAN": 1.32, "HSE06": 1.5, "DD-PBE0": 1.53, "HISS": 1.75, "HSE06, relaxed": 1.5}, "barrier_eV": {"r²SCAN": 1.47, "HSE06": 1.69, "DD-PBE0": 1.73, "HISS": 2.02, "HSE06, relaxed": 1.7}, "barrier's_range_across_methods": {"eV": 0.55, "percent_of_their_mean": 32}, "zero-point_change_eV": -0.09, "rates": {"100 °C": {"prefactor_THz": 11.0, "log10_of_the_rate_per_second": {"r²SCAN": -6.8, "HSE06": -9.8, "DD-PBE0": -10.3, "HISS": -14.3, "HSE06, relaxed": -9.9}, "range_in_decades": 7.4}, "250 °C": {"prefactor_THz": 7.3, "log10_of_the_rate_per_second": {"r²SCAN": -1.3, "HSE06": -3.4, "DD-PBE0": -3.8, "HISS": -6.6, "HSE06, relaxed": -3.5}, "range_in_decades": 5.3}, "400 °C": {"prefactor_THz": 6.1, "log10_of_the_rate_per_second": {"r²SCAN": 1.8, "HSE06": 0.1, "DD-PBE0": -0.2, "HISS": -2.3, "HSE06, relaxed": 0.1}, "range_in_decades": 4.1}}}]}, {"charge": "0", "start": {"vacant_O_site_in_the_perfect_film": {"its_metals_(and_how_many_O_each_has)": "In at 2.08 Å (5 O), In at 2.10 Å (5 O), In at 2.15 Å (6 O)", "Bader_charge_e": -1.3, "electron's_potential_energy_over_the_mean_at_O_eV": 0.5}, "trapped_electrons": {"of_the_highest_filled_level": "In with 4 O has 25% (and gains 0.75 e), In with 4 O has 11% (and gains 0.33 e)", "closest_of_those_metals": "In–In at 3.36 Å, against 3.91 in the perfect film"}}, "search": "14 relaxations at neighbouring places, 13 NEBs and 15 saddles", "ionising": "It can give electrons to the conduction band. In r²SCAN the lowest such way found has its top 0.50 eV over the start. That is only an upper bound, and has no rate, since the band lies well over its true edge at this k-point. That way is lower than any hop that was found at this charge, so in r²SCAN it would probably ionise first.", "hops": [{"hop": "the vacancy moves", "saddles_on_the_way": 1, "film's_change": {"furthest_move": "O by 3.28 Å", "move_over_0.5_Å": "1 O", "bonds_broken": "1 Ga–O and 1 Zn–O", "bonds_made": "2 In–O"}, "saddle": {"its_unstable_mode_moves_most": "O", "moving_O's_metals": "In at 2.04 Å (4 O), Ga at 2.08 Å (5 O), Ga at 2.15 Å (4 O)", "atoms_within_3.5_Å_of_the_moving_O_xyz": "O 0.00 0.00 0.00; In -2.04 0.09 0.12; Ga 1.87 -0.81 -0.42; Ga 0.76 1.99 0.35; O 2.15 1.13 -0.69; O -1.60 -1.27 1.81; O 1.70 -1.89 1.06; Zn -0.12 -2.54 1.19; O 1.07 1.59 2.17; In -0.34 0.20 2.92; O -2.15 1.48 -1.46; O 1.59 -1.52 -2.13; Zn -1.20 3.09 -0.61", "imaginary_wavenumber_cm⁻¹": 49}, "end": {"trapped_electrons": {"of_the_highest_filled_level": "Ga with 3 O has 22% (and gains 0.76 e), Zn with 4 O has 16% (and gains 0.33 e)", "closest_of_those_metals": "Ga–Zn at 2.43 Å, against 3.01 in the perfect film"}, "metals_about_the_emptied_site": "InGaZn"}, "end_over_the_start_eV": {"r²SCAN": -0.35, "HSE06": -0.29, "DD-PBE0": -0.29, "HISS": -0.34, "HSE06, relaxed": -0.29}, "barrier_eV": {"r²SCAN": 1.97, "HSE06": 2.24, "DD-PBE0": 2.3, "HISS": 2.6, "HSE06, relaxed": 2.22}, "barrier's_range_across_methods": {"eV": 0.63, "percent_of_their_mean": 28}, "repeats": [{"method": "Exact exchange with RPA correlation in our DFT code, on r²SCAN's orbitals, with a screening cutoff of 200 eV and at the same k-point and structures. The program warns of so coarse a mesh, but in one InGaZnO₄ cell a 2×2×2 one moved a level and two barriers by under 0.01 eV (about 1% of a barrier).", "barrier_eV": 2.3}], "zero-point_change_eV": -0.08, "rates": {"100 °C": {"prefactor_THz": 69.0, "log10_of_the_rate_per_second": {"HSE06": -16.5, "DD-PBE0": -17.3, "HISS": -21.2, "HSE06, relaxed": -16.2}, "range_in_decades": 5.0}, "250 °C": {"prefactor_THz": 50.0, "log10_of_the_rate_per_second": {"HSE06": -7.9, "DD-PBE0": -8.5, "HISS": -11.3, "HSE06, relaxed": -7.7}, "range_in_decades": 3.6}, "400 °C": {"prefactor_THz": 44.0, "log10_of_the_rate_per_second": {"HSE06": -3.2, "DD-PBE0": -3.6, "HISS": -5.8, "HSE06, relaxed": -3.0}, "range_in_decades": 2.8}}, "notes": ["At the saddle, in r²SCAN, the highest filled level lies over the conduction edge or within 0.3 eV of it, so in a larger cell the band may take its electrons."]}]}], "note_on_the_runs": "A run of rough relaxations has up to four, with the time of all and the steps of the longest.", "run_times": ["rough r²SCAN relaxations of a search, in our DFT code, 11 runs (173 atoms): 110 to 596 s each on 8 vCPUs (AMD EPYC).", "rough r²SCAN bands, with their saddles and descents, in our DFT code, 67 runs (173 atoms): 121 to 2,204 s each on 8 vCPUs (AMD EPYC, Intel Xeon).", "r²SCAN saddle search and single point, in our DFT code, 4 runs (173 atoms): 212 to 288 s each on 8 vCPUs (AMD EPYC).", "single points in HSE06, DD-PBE0, HISS, with the search for lower states, in our DFT code, 8 runs (173 atoms): 42 to 102 s each on one H100.", "r²SCAN relaxation and single point, in our DFT code, 5 runs (173 atoms): 185 to 813 s each on 8 vCPUs (AMD EPYC, Intel Xeon).", "HSE06 relaxation and single point, in our DFT code, 4 runs (173 atoms): 23 to 36 s each on one H100.", "the whole cell's rough r²SCAN force constants, by finite differences, in our DFT code, 7 runs (173 atoms): 194 to 227 s each on one H100.", "HSE06 saddle search and single point, in our DFT code, 3 runs (173 atoms): 33 to 56 s each on one H100.", "single point with r²SCAN, then the RPA, in our DFT code, 4 runs (173 atoms): 103 to 298 s each on one H100.", "single points in r²SCAN, HSE06, DD-PBE0, HISS, with the search for lower states, in our DFT code, 2 runs (173 atoms): 41 to 45 s each on one H100."]}